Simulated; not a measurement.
{"material": "P6₃/mmc GaS(0001) on C2/m HgCdO₂(100)", "family": "junctions of semiconductors and insulators", "design": {"substrate": "HgCdO2", "film": "GaS", "fit": 1}, "method": "One abrupt interface between two stoichiometric slabs in vacuum, at 0 K, with the film strained to the substrate. Indices are on the axes of each space group's standard setting. Each crystal was relaxed beforehand in r²SCAN+rVV10 in VASP. The learned potential PET-MAD ranked its faces and endings, and with D3 chose the arrangement, and but for magnetic metals and some other magnets set the film's thinning and inner displacements and each slab's far face, which DFT holds as they are. r²SCAN+rVV10 in our DFT code (PAW, 480 eV, dipole correction) relaxed up to 6 Å on each side of the interface, and the same atoms of each slab alone, for up to three pairs of endings. The values are those of the pair with the highest work of separation less the cost of its two cuts, which is the potential's less what the bare slabs gain in DFT. Band edges are those of the unstrained bulk crystals in HSE06, plus any spin–orbit shift from r²SCAN in VASP, lined up by the atoms' potentials in each slab's middle, and followed to the interface along any field there.", "check_against_measurements": {"summary": "The valence offsets were compared with published measurements on 103 pairs, whatever face was measured, and the conduction offsets on 40, many of them derived from measured gaps. They were 0.91 and 0.93 eV off (root mean square). Half of the valence offsets were within 0.38 eV, but 19 missed by over 1 eV, and the worst by 3.9 eV. Sorted afterwards, those with a face that is said to be made neutral by a partly filled plane, or with a warning of a field, did no better than predicting no change, and those with a gap of over 6 eV were about 1.2 eV off. The work and the dipole are unchecked. About a fifth of the library was added after this comparison: most of its magnets, ordered alloys and semimetals, every crystal of over 24 atoms, and those with Pr, Nd or a noble gas.", "properties": {"valence offset": {"bar": "missed, with a mean error in a change of 0.92 eV, against a bar of 0.35 and 1.76 for predicting no change", "least_change_taken_as_resolved": "0.95 eV"}, "conduction offset": {"bar": "missed, with a mean error in a change of 0.70 eV, against a bar of 0.35 and 1.42 for predicting no change", "least_change_taken_as_resolved": "0.95 eV"}}}, "known_limit": "Our DFT code often warns that a k-mesh, which is shifted off Γ, lacks the crystal's symmetry. For 107 bulk crystals with that warning, the HSE06 gaps were within 0.1 eV of VASP's. Its effect on the slabs is untested.", "warnings": ["Nothing tests how far the two crystals would react in time, or whether this interface could be grown. Other faces, endings or oxygen contents can give very different values."], "substrate": {"formula": "HgCdO2", "space_group": "C2/m", "lattice_lengths_A": [6.019, 3.463, 6.466], "face": "(100)", "cells_in_the_ending": 1, "outer_planes_before_relaxing": "O, HgCd at 0.7 Å, O at 1.4 Å, O at 2.9 Å", "on_the_relaxed_bare_face": "each element's outermost atom lies at a depth of 0.0 Å for O, 0.5 Å for Hg and 0.6 Å for Cd", "hse06_gap_eV": 1.85, "r2scan_rvv10_gap_without_spin_orbit_coupling_eV": 0.79, "spin_orbit_coupling_included": true, "bare_ionisation_energy_eV": 6.46, "bare_electron_affinity_eV": 4.61}, "film": {"formula": "GaS", "space_group": "P6_3/mmc", "lattice_lengths_A": [3.578, 3.578, 15.471], "face": "(0001)", "cells_in_the_ending": 1, "outer_planes_before_relaxing": "S, Ga at 1.1 Å", "on_the_relaxed_bare_face": "each element's outermost atom lies at a depth of 0.0 Å for S and 1.1 Å for Ga", "note": "The lattice lengths are the unstrained crystal's, and the bare levels the strained film's.", "hse06_gap_eV": 2.28, "r2scan_rvv10_gap_without_spin_orbit_coupling_eV": 1.82, "spin_orbit_coupling_included": true, "bare_ionisation_energy_eV": 6.08, "bare_electron_affinity_eV": 3.8}, "fit": "2 cells of GaS(0001) on 1 of HgCdO₂(100), with [11-20] along [010], in 22.4 Å² and 56 atoms; the film is strained by +4.3% and −3.2% in the plane and +0.1% along its normal", "values": {"valence_offset_eV": 0.24, "conduction_offset_eV": 0.67, "work_of_separation_J_per_m2": 0.41, "shortest_distance_across_A": 3.05, "interface_dipole_eV": -0.14, "alignment": "staggered (type II), with the lower conduction edge in HgCdO₂ and the higher valence edge in GaS"}, "standard_errors": {}, "definitions": {"valence_offset_eV": "The film's valence edge less the substrate's.", "conduction_offset_eV": "The film's conduction edge less the substrate's.", "work_of_separation_J_per_m2": "The energy to part the interface into two relaxed slabs, with the film still strained.", "shortest_distance_across_A": "The shortest distance between an atom of the substrate and one of the film.", "interface_dipole_eV": "How far joining raises the film's levels against the substrate's, from where a common vacuum level puts them."}, "search": ["the learned potential PET-MAD, with D3's dispersion, relaxed 32 placings, and has a work of separation of 0.40 J/m² for this one", "HgCdO₂ ends, before relaxing and in one cell of its face, in O, HgCd at 0.7 Å, O at 1.4 Å, O at 2.9 Å", "GaS ends, before relaxing and in one cell of its face, in S, Ga at 1.1 Å"], "other_endings": [], "bonding": "shortest distance across 3.05 Å (S–O, the film's atom first); contacts within 1.17 times their covalent radii and 0.7 Å of both atoms' shortest: none", "structure": {"cell_A": [[3.463, 0.0, 0.0], [0.0, 6.466, 0.0], [0.0, 0.0, 57.6]], "symbols": "O Hg Cd O O Hg Cd O O Hg Cd O O Hg Cd O O Hg Cd O O Hg Cd O O Hg Cd O O Hg Cd O S Ga Ga S S Ga Ga S S Ga Ga S S Ga Ga S S Ga Ga S S Ga Ga S", "substrate_atoms": 32, "positions_from_the_learned_potential_A": [[1.73, 3.6, 6.84], [1.73, 5.49, 7.37], [3.46, 2.37, 7.47], [1.73, 0.92, 7.92], [0.0, 2.71, 9.72], [0.0, 4.57, 10.33], [1.73, 1.33, 10.25], [3.46, 6.44, 10.92], [1.73, 1.89, 12.49], [1.73, 3.76, 13.18], [0.0, 0.53, 13.18], [1.73, 5.63, 13.86], [0.0, 1.14, 15.41], [0.0, 3.01, 16.09], [1.73, 6.24, 16.09], [0.0, 4.88, 16.78], [1.73, 0.39, 18.32], [1.73, 2.26, 19.01], [0.0, 5.49, 19.01], [1.73, 4.12, 19.69], [0.0, 6.1, 21.24], [0.0, 1.5, 21.92], [1.73, 4.74, 21.92], [0.0, 3.37, 22.61], [1.73, 5.29, 24.18], [1.73, 0.69, 24.78], [3.46, 3.93, 24.84], [1.73, 2.55, 25.41], [0.0, 4.37, 27.16], [3.46, 6.28, 27.71], [1.73, 2.94, 27.64], [3.46, 1.69, 28.28], [3.46, 3.5, 50.76], [1.73, 4.62, 49.69], [1.73, 4.62, 47.24], [3.46, 3.5, 46.18], [1.73, 4.64, 43.01], [3.46, 3.52, 41.95], [3.46, 3.52, 39.51], [1.73, 4.64, 38.44], [3.46, 3.5, 35.27], [1.73, 4.62, 34.22], [1.72, 4.63, 31.79], [3.45, 3.52, 30.72], [1.72, 0.27, 50.76], [3.46, 1.39, 49.69], [3.46, 1.39, 47.24], [1.73, 0.27, 46.18], [3.46, 1.41, 43.01], [1.73, 0.29, 41.95], [1.73, 0.29, 39.51], [3.46, 1.4, 38.44], [1.73, 0.26, 35.27], [3.46, 1.38, 34.19], [3.45, 1.39, 31.74], [1.72, 0.25, 30.71]], "relaxed_positions_A": [[1.73, 3.6, 6.84], [1.73, 5.49, 7.37], [3.46, 2.37, 7.47], [1.73, 0.92, 7.92], [0.0, 2.71, 9.72], [0.0, 4.57, 10.33], [1.73, 1.33, 10.25], [3.46, 6.44, 10.92], [1.73, 1.89, 12.49], [1.73, 3.76, 13.18], [0.0, 0.53, 13.18], [1.73, 5.63, 13.86], [0.0, 1.14, 15.41], [0.0, 3.01, 16.09], [1.73, 6.24, 16.09], [0.0, 4.88, 16.78], [1.73, 0.39, 18.32], [1.73, 2.26, 19.01], [0.0, 5.49, 19.01], [1.73, 4.12, 19.69], [0.0, 6.1, 21.24], [0.0, 1.5, 21.92], [1.73, 4.74, 21.92], [0.0, 3.37, 22.61], [1.73, 5.29, 24.17], [1.73, 0.7, 24.78], [3.46, 3.94, 24.84], [1.73, 2.56, 25.41], [-0.0, 4.38, 27.15], [3.46, 6.29, 27.69], [1.73, 2.96, 27.64], [3.46, 1.71, 28.27], [3.46, 3.51, 50.76], [1.72, 4.63, 49.69], [1.73, 4.63, 47.24], [3.46, 3.51, 46.18], [1.73, 4.65, 43.01], [3.46, 3.53, 41.95], [3.46, 3.53, 39.51], [1.73, 4.64, 38.44], [3.46, 3.5, 35.27], [1.72, 4.62, 34.23], [1.72, 4.64, 31.8], [3.46, 3.53, 30.71], [1.72, 0.28, 50.76], [3.46, 1.39, 49.69], [3.46, 1.39, 47.24], [1.73, 0.27, 46.18], [3.46, 1.41, 43.01], [1.73, 0.3, 41.95], [1.73, 0.29, 39.51], [3.46, 1.41, 38.44], [1.72, 0.27, 35.27], [3.46, 1.39, 34.19], [3.46, 1.4, 31.74], [1.72, 0.25, 30.71]], "largest_force_eV_per_A": 0.016}, "run_times": ["structure search with the learned potential PET-MAD and D3 (56 atoms): 144 s on 16 vCPUs (AMD EPYC).", "r²SCAN+rVV10 potentials and edges of a bulk crystal in our DFT code, 2 runs (4 to 8 atoms): 4 to 5 s each on 16 vCPUs (AMD EPYC).", "HSE06 band edges of a bulk crystal in our DFT code, 2 runs (4 to 8 atoms): 5 to 6 s each on 16 vCPUs (AMD EPYC).", "r²SCAN+rVV10 relaxation of a slab in our DFT code, 3 runs (24 to 56 atoms): 27 to 159 s each on 16 vCPUs (Intel Xeon).", "r²SCAN+rVV10 single point of a slab in our DFT code, 3 runs (24 to 56 atoms): 21 to 87 s each on 16 vCPUs (Intel Xeon)."]}